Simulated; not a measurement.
{"formula": "Fr3Bi2Cl9", "space_group": "P-3m1", "property": "band gap", "method": {"name": "HSE06, without phonons or spin–orbit coupling, but for the values that name the coupling", "program": "dft", "known_error": "In our tests on 56 compounds of Tl, Pb or Bi, HSE06 without spin–orbit coupling missed the measured gap by 0.5 eV on average, and was usually too wide."}, "notes": ["The change that spin–orbit coupling makes to the gap is from HSE06 made self-consistent with it.", "In our tests on 16 gaps under 4 eV, HSE06 with the coupling was 0.2 eV narrower than measured on average, and it can be 1 eV narrower in an ionic crystal.", "The remaining notes are on the crystal's structure and ground state.", "Nearly all the compounds of Fr from which the hull is built are copies of like elements' compounds, so a missing competing phase is likelier than usual."], "structure": {"cell": {"a": 7.61, "c": 9.426}, "sites": [["Fr", "1a", 0, 0, 0], ["Fr", "2d", "1/3", "2/3", 0.3376], ["Bi", "2d", "1/3", "2/3", 0.8102], ["Cl", "3e", 0.5, 0, 0], ["Cl", "6i", 0.1677, 0.8323, 0.663]], "relaxed_in": "r²SCAN+rVV10", "starting_structure": "a guess, made by putting other elements into another crystal's structure, with its cell estimated from like compounds, by learned potentials and a fit to DFT's volumes"}, "values": {"band_gap_eV": 3.87, "gap_type": "direct", "valence_top_at": "Γ", "conduction_bottom_at": "Γ", "least_direct_gap_eV": 3.87, "band_gap_with_spin_orbit_eV": 2.76, "gap_type_with_spin_orbit": "indirect", "least_direct_gap_with_spin_orbit_eV": 2.89}, "ground_state": {"method": "r²SCAN+rVV10", "program": "dft", "energy_above_hull_meV_per_atom": 0, "band_gap_eV": 3.41, "band_gap_with_spin_orbit_eV": 2.33, "magnetic_order": "none"}, "run_times": {"this_property": ["HSE06 single point with band energies (14 atoms, 18 k-points, bands at 2 k-points): 32 s on 32 vCPUs (Intel Xeon).", "HSE06 single point with band energies (14 atoms, 9 k-points, bands at 1 k-point): 13 s on 16 vCPUs (Intel Xeon).", "HSE06+SOC single point with band energies (14 atoms, 9 k-points, bands at 1 k-point): 8.8 min on 32 vCPUs (Intel Xeon).", "Together these used 5.0 vCPU-hours."]}}